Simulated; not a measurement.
{"formula": "BiGe5Te4", "space_group": "I4/mmm", "property": "plasma frequency and Fermi velocity", "method": {"name": "r²SCAN+rVV10", "program": "The DFT code and BoltzTraP2 26.3.1", "known_error": "In our tests on 28 metals, its plasma frequencies missed the measured ones by 13% in the median and were mostly too high, most of all in the magnets Fe and FeSn, at 1.7 and 2.6 times the measured."}, "notes": ["BoltzTraP2 interpolated the bands from 1380 irreducible k-points. The sums over the Fermi surface are at 300 K, without spin–orbit coupling. The plasma frequency is Drude's, unscreened. All electrons are taken to have one mean free path λ, which isn't calculated. Correlations that make electrons heavier are left out."], "structure": {"cell": {"a": 4.176, "c": 29.885}, "sites": [["Ge", "2a", 0, 0, 0], ["Ge", "4e", 0, 0, 0.2007], ["Ge", "4e", 0, 0, 0.3997], ["Bi", "2b", 0, 0, 0.5], ["Te", "4e", 0, 0, 0.1007], ["Te", "4e", 0, 0, 0.2995]], "relaxed_in": "r²SCAN+rVV10", "starting_structure": "a guess, made by putting other elements into a known structure and scaling its cell"}, "values": {"plasma_frequency_eV": 3.72, "rms_fermi_velocity_1e5_m_per_s": 7.38, "resistivity_times_mean_free_path_1e-16_ohm_m2": 29.9, "lowest_plasma_frequency_eV": 3.09, "highest_plasma_frequency_eV": 4.0, "resistivity_times_mean_free_path_along_best_axis_1e-16_ohm_m2": 28.7, "resistivity_times_mean_free_path_along_worst_axis_1e-16_ohm_m2": 32.6}, "ground_state": {"method": "r²SCAN+rVV10", "program": "dft", "energy_above_hull_meV_per_atom": 160, "magnetic_order": "none"}, "notes_on_the_results": {"notes": ["The plasma frequency is 4.00 eV in the ab plane and 3.09 along c, with a root mean square of 3.72. On their own k-mesh, these sums have 0.25 states per eV and atom at the Fermi level.", "The resistivity times λ is 28.7 × 10⁻¹⁶ Ω m² in the ab plane and 32.6 along c, with a harmonic mean of 29.9."]}, "run_times": {"this_property": ["r²SCAN+rVV10 single point with band energies, 9 runs (10 atoms, 200 k-points): from 8 s (bands at 40 k-points) to 62 s (bands at 1,380 k-points) on 16 vCPUs (AMD EPYC), summing to 3.6 min.", "BoltzTraP2, band interpolation and Boltzmann transport, 5 runs (10 atoms): from 7 s (5 bands, 40 irreducible k-points) to 19 s (6 bands, 1,380 irreducible k-points) on 4 vCPUs (AMD EPYC), summing to 51 s.", "Together these used 61 vCPU-minutes."]}}